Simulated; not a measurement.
{"material": "amorphous Ge₃₈Sb₁₄Te₃₂.₂S₁₅.₈", "family": "chalcogenide glasses", "design": {"Ge": 38, "As": 0, "Sb": 14, "Si": 0, "Ga": 0, "chalcogens": {"Te": 67, "S": 33}}, "nominal_atomic_percent": {"Ge": 38, "Sb": 14, "Te": 32.16, "S": 15.84}, "method": "One small cell of this glass, which a learned potential quenched from the melt. r²SCAN-D3 in the DFT code relaxed the atoms without spin, in a cell whose volume the potential had set, and HSE06 was run on the result. A gap lies between a cell's highest filled and lowest empty levels at Γ. The gap without tail states leaves about four orbitals per hundred atoms out of each band. The formation energy is from the elements' crystals, with no correction. The quench is many orders of magnitude faster than any real melt's, and the glass has no hydrogen or pores, so a deposited film may be denser or lighter. This composition may crystallise or unmix when it is really melted. In tests r²SCAN-D3 lowered the potential's resting cells by 20 to 75 meV/atom, so the potential's structures are approximate.", "check_against_measurements": "None of these values has been checked against measurements.", "atoms_in_the_cell": {"Ge": 31, "S": 13, "Sb": 12, "Te": 26}, "shows_crystalline_order": false, "formation_energy_ev_per_atom": -0.01, "r2scan_gap_ev": 0.38, "r2scan_gap_without_tail_states_ev": 1.059, "hse06_gap_ev": 0.61, "hse06_gap_without_tail_states_ev": 1.348, "relaxation": {"converged": true, "steps": 16, "energy_change_ev": -2.339, "largest_force_left_ev_per_angstrom": 0.046}, "structure_from_the_learned_potential": {"cubic_cell_side_angstrom": 13.454, "positions_angstrom": {"Ge": [[6.461, 10.833, 13.349], [9.903, 7.31, 2.165], [10.732, 3.032, 6.171], [0.247, 9.662, 7.171], [8.53, 0.023, 2.75], [13.044, 9.159, 12.984], [12.737, 13.362, 4.541], [4.629, 8.529, 5.05], [1.962, 3.221, 3.259], [7.57, 8.538, 7.505], [9.51, 6.058, 12.279], [10.591, 12.28, 3.718], [8.969, 12.994, 6.878], [1.848, 12.635, 13.197], [2.188, 5.171, 0.08], [8.261, 9.077, 2.828], [9.111, 2.795, 0.113], [2.202, 10.502, 10.319], [6.654, 13.166, 12.311], [3.586, 13.414, 1.46], [3.287, 11.979, 6.155], [11.95, 5.196, 12.083], [12.216, 2.23, 2.204], [12.399, 9.352, 3.967], [5.954, 6.952, 6.53], [13.36, 11.455, 10.17], [7.05, 1.143, 6.298], [8.804, 9.182, 5.417], [12.184, 7.645, 1.26], [10.942, 7.876, 5.307], [0.277, 11.076, 5.102]], "S": [[12.71, 5.515, 0.775], [2.194, 3.041, 1.055], [2.34, 10.924, 4.261], [10.532, 6.082, 3.995], [13.248, 3.593, 3.691], [13.274, 0.231, 2.29], [9.923, 11.21, 5.67], [8.451, 10.235, 0.805], [10.868, 0.798, 7.081], [8.786, 5.786, 0.957], [12.146, 10.54, 8.526], [11.231, 10.516, 2.427], [0.235, 7.862, 2.936]], "Sb": [[4.303, 3.561, 6.519], [6.0, 1.441, 3.808], [11.276, 1.543, 9.792], [7.601, 0.895, 10.02], [6.143, 10.524, 8.595], [3.18, 0.917, 4.02], [4.919, 3.596, 11.228], [9.072, 8.616, 11.378], [1.22, 4.919, 8.873], [7.441, 5.438, 4.892], [5.628, 4.25, 2.988], [2.839, 8.297, 11.687]], "Te": [[5.311, 0.869, 8.306], [11.807, 4.138, 8.79], [0.116, 7.624, 10.909], [11.801, 2.499, 12.875], [5.873, 11.056, 5.636], [4.634, 5.642, 8.433], [11.853, 11.333, 12.277], [8.098, 3.52, 7.005], [5.972, 7.776, 2.785], [8.212, 4.015, 11.176], [9.704, 2.408, 3.221], [1.991, 9.927, 0.454], [3.626, 12.524, 11.126], [2.824, 9.635, 7.911], [0.396, 0.48, 9.575], [4.933, 5.57, 13.183], [6.19, 8.9, 11.479], [1.715, 2.756, 7.109], [12.964, 7.178, 6.829], [9.098, 0.041, 0.055], [1.911, 3.496, 11.268], [4.946, 11.202, 2.015], [8.709, 11.759, 9.289], [9.304, 7.261, 8.936], [3.264, 5.341, 4.249], [5.358, 1.586, 0.197]]}}, "structure_relaxed_by_dft": {"cubic_cell_side_angstrom": 13.454, "positions_angstrom": {"Ge": [[6.346, 10.805, 0.098], [9.958, 7.144, 2.129], [10.754, 2.798, 5.895], [0.084, 9.905, 7.024], [8.605, 13.396, 2.862], [12.771, 9.31, 12.894], [12.89, 0.127, 4.637], [4.537, 8.478, 5.136], [1.995, 3.309, 3.391], [7.727, 8.442, 7.399], [9.428, 5.813, 12.213], [10.875, 12.432, 3.521], [8.93, 12.808, 6.973], [1.59, 12.95, 12.934], [2.319, 5.465, 0.055], [8.249, 8.836, 2.871], [9.201, 2.699, 0.101], [2.114, 10.622, 10.341], [6.706, 13.079, 12.469], [3.395, 0.065, 1.26], [3.196, 11.98, 6.262], [12.08, 5.093, 11.855], [12.471, 2.584, 2.178], [12.557, 9.465, 3.653], [6.025, 6.916, 6.513], [13.231, 11.533, 10.141], [7.124, 1.093, 6.11], [8.981, 9.226, 5.31], [12.2, 7.512, 1.11], [11.127, 7.995, 5.009], [0.285, 11.187, 4.911]], "S": [[12.76, 5.443, 0.604], [2.332, 3.363, 1.172], [2.434, 10.713, 4.471], [10.778, 6.062, 3.937], [13.395, 3.713, 4.053], [0.0, 0.454, 2.363], [10.058, 11.232, 5.514], [8.346, 10.253, 1.086], [10.791, 0.701, 6.928], [8.835, 5.592, 0.979], [12.039, 10.626, 8.499], [11.339, 10.624, 2.175], [0.319, 7.877, 2.65]], "Sb": [[4.588, 3.603, 6.769], [5.745, 1.52, 3.792], [11.22, 1.58, 9.858], [7.684, 0.545, 10.085], [6.177, 10.247, 8.613], [2.911, 0.832, 3.839], [5.041, 3.352, 11.261], [8.664, 8.318, 11.515], [1.22, 4.728, 8.86], [7.581, 5.391, 4.97], [5.726, 4.332, 3.067], [2.47, 8.488, 11.88]], "Te": [[5.473, 0.817, 8.271], [11.894, 4.051, 8.609], [13.295, 7.881, 10.753], [11.765, 2.418, 12.555], [5.769, 11.013, 5.834], [4.823, 5.789, 8.603], [11.511, 11.458, 12.081], [8.236, 3.44, 6.937], [5.87, 7.819, 2.853], [8.107, 3.746, 11.061], [9.722, 2.419, 3.223], [1.64, 10.294, 0.481], [3.598, 12.596, 11.105], [2.568, 9.696, 7.932], [0.362, 0.543, 9.621], [5.151, 5.541, 12.92], [5.759, 8.636, 12.15], [2.05, 2.558, 7.312], [12.975, 7.357, 6.704], [9.103, 13.432, 0.16], [1.807, 3.642, 11.457], [4.891, 11.494, 2.131], [8.515, 11.257, 9.883], [9.385, 7.287, 9.022], [3.435, 5.243, 4.482], [5.426, 1.628, 0.186]]}}, "run_times": ["a learned potential's quench at 0.5 K/ps in LAMMPS, 4 melts to a run, 4 runs (399 to 401 atoms): 6,459 to 6,501 s each on 4 vCPUs (AMD EPYC).", "a learned potential's quench of 6 small cells in LAMMPS (82 atoms): 160 s on 4 vCPUs (AMD EPYC).", "r²SCAN-D3 relaxation, 6 runs (76 to 82 atoms): 86 to 414 s each on 16 vCPUs (AMD EPYC, Intel Xeon).", "r²SCAN-D3 single point, 6 runs (76 to 82 atoms): 9 to 20 s each on 16 vCPUs (AMD EPYC, Intel Xeon).", "HSE06 single point, 6 runs (76 to 82 atoms): 24 to 40 s each on 16 vCPUs (AMD EPYC, Intel Xeon)."]}